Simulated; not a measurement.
{"material": "I-42d CuBS₂(110) on Pnnm RuAs₂(010)", "family": "junctions of semiconductors and insulators", "design": {"substrate": "RuAs2", "film": "CuBS2", "fit": 1}, "method": "One abrupt interface between two stoichiometric slabs in vacuum, at 0 K, with the film strained to the substrate. Indices are on the axes of each space group's standard setting. Each crystal was relaxed beforehand in r²SCAN+rVV10 in VASP. The learned potential PET-MAD ranked its faces and endings, and with D3 chose the arrangement, and but for magnetic metals and some other magnets set the film's thinning and inner displacements and each slab's far face, which DFT holds as they are. r²SCAN+rVV10 in our DFT code (PAW, 480 eV, dipole correction) relaxed up to 6 Å on each side of the interface, and the same atoms of each slab alone, for up to three pairs of endings. The values are those of the pair with the highest work of separation less the cost of its two cuts, which is the potential's less what the bare slabs gain in DFT. Band edges are those of the unstrained bulk crystals in HSE06, plus any spin–orbit shift from r²SCAN in VASP, lined up by the atoms' potentials in each slab's middle, and followed to the interface along any field there.", "check_against_measurements": {"summary": "The valence offsets were compared with published measurements on 103 pairs, whatever face was measured, and the conduction offsets on 40, many of them derived from measured gaps. They were 0.91 and 0.93 eV off (root mean square). Half of the valence offsets were within 0.38 eV, but 19 missed by over 1 eV, and the worst by 3.9 eV. Sorted afterwards, those with a face that is said to be made neutral by a partly filled plane, or with a warning of a field, did no better than predicting no change, and those with a gap of over 6 eV were about 1.2 eV off. The work and the dipole are unchecked. About a fifth of the library was added after this comparison: most of its magnets, ordered alloys and semimetals, every crystal of over 24 atoms, and those with Pr, Nd or a noble gas.", "properties": {"valence offset": {"bar": "missed, with a mean error in a change of 0.92 eV, against a bar of 0.35 and 1.76 for predicting no change", "least_change_taken_as_resolved": "0.95 eV"}, "conduction offset": {"bar": "missed, with a mean error in a change of 0.70 eV, against a bar of 0.35 and 1.42 for predicting no change", "least_change_taken_as_resolved": "0.95 eV"}}}, "known_limit": "Our DFT code often warns that a k-mesh, which is shifted off Γ, lacks the crystal's symmetry. For 107 bulk crystals with that warning, the HSE06 gaps were within 0.1 eV of VASP's. Its effect on the slabs is untested.", "warnings": ["Nothing tests how far the two crystals would react in time, or whether this interface could be grown. Other faces, endings or oxygen contents can give very different values."], "caution": "Some of these results are doubtful; see the notes after them.", "substrate": {"formula": "RuAs2", "space_group": "Pnnm", "lattice_lengths_A": [5.427, 6.193, 2.992], "face": "(010)", "cells_in_the_ending": 1, "outer_planes_before_relaxing": "As, Ru at 0.8 Å, As at 1.7 Å", "on_the_relaxed_bare_face": "each element's outermost atom lies at a depth of 0.0 Å for As and 1.0 Å for Ru", "hse06_gap_eV": 1.0, "r2scan_rvv10_gap_without_spin_orbit_coupling_eV": 0.62, "spin_orbit_coupling_included": true, "bare_ionisation_energy_eV": 5.89, "bare_electron_affinity_eV": 4.89}, "film": {"formula": "CuBS2", "space_group": "I-42d", "lattice_lengths_A": [4.974, 4.974, 9.012], "face": "(110)", "cells_in_the_ending": 1, "outer_planes_before_relaxing": "CuBS, S at 0.4 Å, CuBS at 1.9 Å, S at 2.1 Å", "on_the_relaxed_bare_face": "each element's outermost atom lies at a depth of 0.0 Å for S, 0.7 Å for Cu and 1.0 Å for B", "note": "The lattice lengths are the unstrained crystal's, and the bare levels the strained film's.", "hse06_gap_eV": 2.74, "r2scan_rvv10_gap_without_spin_orbit_coupling_eV": 1.91, "spin_orbit_coupling_included": true, "bare_ionisation_energy_eV": 6.08, "bare_electron_affinity_eV": 3.34}, "fit": "2 cells of CuBS₂(110) on 4 of RuAs₂(010), with [1-11] along [001], in 64.9 Å² and 184 atoms; the film is strained by +4.7% and −2.1% in the plane and −0.8% along its normal", "values": {"valence_offset_eV": -0.58, "conduction_offset_eV": 1.16, "work_of_separation_J_per_m2": 0.58, "shortest_distance_across_A": 2.13, "interface_dipole_eV": -0.39, "alignment": "straddling (type I), with the lower conduction edge in RuAs₂ and the higher valence edge in RuAs₂"}, "standard_errors": {}, "definitions": {"valence_offset_eV": "The film's valence edge less the substrate's.", "conduction_offset_eV": "The film's conduction edge less the substrate's.", "work_of_separation_J_per_m2": "The energy to part the interface into two relaxed slabs, with the film still strained.", "shortest_distance_across_A": "The shortest distance between an atom of the substrate and one of the film.", "interface_dipole_eV": "How far joining raises the film's levels against the substrate's, from where a common vacuum level puts them."}, "search": ["the learned potential PET-MAD, with D3's dispersion, relaxed 32 placings, and has a work of separation of 0.82 J/m² for this one", "RuAs₂ ends, before relaxing and in one cell of its face, in As, Ru at 0.8 Å, As at 1.7 Å", "CuBS₂ ends, before relaxing and in one cell of its face, in CuBS, S at 0.4 Å, CuBS at 1.9 Å, S at 2.1 Å"], "other_endings": [], "bonding": "shortest distance across 2.13 Å (B–As, the film's atom first); contacts within 1.17 times their covalent radii and 0.7 Å of both atoms' shortest: B–As 3.1 per nm² at 2.13–2.16 Å, S–As 1.5 per nm² at 2.44 Å, S–Ru 3.1 per nm² at 2.53–2.57 Å, Cu–As 1.5 per nm² at 2.83 Å, Cu–Ru 3.1 per nm² at 2.86–2.90 Å", "structure": {"cell_A": [[-5.983, 0.0, 0.0], [-2.992, -10.855, 0.0], [0.0, 0.0, 56.0]], "symbols": "As Ru As As Ru As As Ru As As Ru As As Ru As As Ru As As Ru As As Ru As As Ru As As Ru As As Ru As As Ru As As Ru As As Ru As As Ru As As Ru As As Ru As As Ru As As Ru As As Ru As As Ru As As Ru As As Ru As As Ru As As Ru As As Ru As As Ru As As Ru As As Ru As As Ru As As Ru As As Ru As S Cu B S S Cu B S S Cu B S S Cu B S S Cu B S S Cu B S S Cu B S S Cu B S S Cu B S S Cu B S S Cu B S S Cu B S S Cu B S S Cu B S S Cu B S S Cu B S S Cu B S S Cu B S S Cu B S S Cu B S S Cu B S S Cu B S", "substrate_atoms": 96, "positions_from_the_learned_potential_A": [[-5.98, -0.9, 6.54], [-4.49, -2.64, 7.49], [-5.98, -4.47, 8.2], [-4.48, -1.78, 9.67], [-5.98, -5.42, 10.48], [-4.48, -3.65, 11.31], [-5.98, -0.93, 12.74], [-4.49, -2.71, 13.57], [-5.98, -4.5, 14.4], [-4.49, -1.79, 15.84], [-5.98, -5.43, 16.67], [-4.49, -3.64, 17.49], [-5.98, -0.93, 18.94], [-4.49, -2.71, 19.76], [-5.98, -4.5, 20.59], [-4.49, -1.79, 22.03], [-5.98, -5.43, 22.86], [-4.49, -3.64, 23.69], [-5.98, -0.94, 25.11], [-4.48, -2.71, 25.95], [-5.97, -4.52, 26.77], [-4.46, -1.72, 28.17], [-5.89, -5.4, 29.0], [-4.61, -3.49, 29.82], [-2.99, -0.9, 6.54], [-1.5, -2.64, 7.49], [-2.98, -4.47, 8.2], [-1.49, -1.78, 9.67], [-2.99, -5.42, 10.48], [-1.49, -3.65, 11.31], [-2.99, -0.93, 12.74], [-1.5, -2.71, 13.57], [-2.99, -4.5, 14.4], [-1.5, -1.79, 15.84], [-2.99, -5.43, 16.67], [-1.5, -3.64, 17.49], [-2.99, -0.93, 18.94], [-1.5, -2.71, 19.76], [-2.99, -4.5, 20.59], [-1.5, -1.79, 22.03], [-2.99, -5.43, 22.86], [-1.5, -3.64, 23.69], [-2.99, -0.94, 25.11], [-1.5, -2.71, 25.97], [-3.02, -4.51, 26.79], [-1.53, -1.64, 28.13], [-3.15, -5.36, 29.08], [-1.53, -3.69, 29.52], [-5.98, -6.33, 6.54], [-4.49, -8.07, 7.49], [-5.98, -9.9, 8.2], [-4.48, -7.21, 9.67], [-5.98, -10.85, 10.48], [-4.48, -9.08, 11.31], [-5.98, -6.35, 12.74], [-4.49, -8.14, 13.57], [-5.98, -9.93, 14.4], [-4.49, -7.22, 15.84], [-2.99, 0.0, 16.67], [-4.49, -9.07, 17.49], [-5.98, -6.35, 18.94], [-4.49, -8.14, 19.76], [-5.98, -9.93, 20.59], [-4.49, -7.22, 22.03], [-2.99, 0.0, 22.86], [-4.49, -9.07, 23.69], [-5.98, -6.36, 25.11], [-4.48, -8.14, 25.94], [-5.98, -9.91, 26.76], [-4.48, -7.21, 28.15], [-5.98, -10.74, 28.98], [-4.37, -9.06, 29.76], [-2.99, -6.33, 6.54], [-7.48, -8.07, 7.49], [-2.98, -9.9, 8.2], [-7.47, -7.21, 9.67], [-8.97, -10.85, 10.48], [-7.47, -9.08, 11.31], [-2.99, -6.35, 12.74], [-7.48, -8.14, 13.57], [-2.99, -9.93, 14.4], [-7.48, -7.22, 15.84], [0.0, 0.0, 16.67], [-7.48, -9.07, 17.49], [-2.99, -6.35, 18.94], [-7.48, -8.14, 19.76], [-2.99, -9.93, 20.59], [-7.48, -7.22, 22.03], [0.0, 0.0, 22.86], [-7.48, -9.07, 23.69], [-3.0, -6.35, 25.11], [-7.49, -8.12, 25.94], [-2.99, -9.94, 26.74], [-7.51, -7.06, 28.18], [-8.94, -10.85, 29.0], [-7.47, -8.99, 29.67], [-3.67, -5.95, 49.46], [-4.39, -7.9, 48.67], [-2.26, -5.28, 48.59], [-6.43, -8.85, 48.89], [-6.98, -6.1, 47.48], [-4.71, -5.41, 47.5], [-7.11, -8.02, 47.28], [-3.01, -8.61, 47.06], [-6.01, -8.57, 45.73], [-1.89, -5.36, 45.49], [-4.09, -8.06, 45.54], [-4.03, -6.15, 45.39], [-3.28, -8.85, 43.97], [-7.13, -8.09, 43.84], [-4.83, -5.34, 43.8], [-6.75, -5.88, 43.61], [-3.76, -5.88, 42.25], [-4.13, -8.1, 42.01], [-1.84, -5.34, 42.06], [-6.27, -8.85, 41.89], [-7.02, -6.14, 40.48], [-4.88, -5.38, 40.36], [-7.08, -8.06, 40.31], [-3.01, -8.59, 40.12], [-6.0, -8.59, 38.76], [-1.89, -5.38, 38.53], [-4.09, -8.06, 38.57], [-4.03, -6.14, 38.4], [-3.28, -8.85, 36.99], [-7.13, -8.09, 36.87], [-4.83, -5.34, 36.82], [-6.75, -5.88, 36.63], [-3.75, -5.88, 35.28], [-4.17, -8.11, 35.04], [-1.85, -5.33, 35.1], [-6.32, -8.85, 34.94], [-7.07, -6.13, 33.51], [-0.31, -0.01, 33.31], [-7.21, -8.03, 33.42], [-3.11, -8.63, 33.09], [-6.16, -8.55, 31.94], [-2.13, -5.42, 31.61], [-4.32, -8.05, 31.63], [-4.22, -6.2, 31.27], [-5.16, -0.52, 49.46], [-5.88, -2.47, 48.67], [-6.75, -10.71, 48.59], [-1.95, -3.42, 48.89], [-2.5, -0.67, 47.48], [-3.21, -10.83, 47.5], [-2.62, -2.59, 47.28], [-4.5, -3.18, 47.06], [-1.52, -3.15, 45.73], [-6.38, -10.79, 45.49], [-5.59, -2.64, 45.54], [-5.52, -0.72, 45.39], [-4.78, -3.43, 43.97], [-2.64, -2.67, 43.84], [-3.34, -10.77, 43.8], [-2.26, -0.45, 43.61], [-5.25, -0.45, 42.25], [-5.63, -2.67, 42.01], [-6.33, -10.77, 42.06], [-1.78, -3.43, 41.89], [-2.53, -0.71, 40.48], [-3.39, -10.81, 40.36], [-2.59, -2.63, 40.31], [-4.5, -3.16, 40.12], [-1.51, -3.17, 38.76], [-6.38, -10.81, 38.53], [-5.58, -2.63, 38.57], [-5.52, -0.71, 38.4], [-4.78, -3.43, 36.99], [-2.64, -2.67, 36.87], [-3.34, -10.77, 36.82], [-2.26, -0.45, 36.63], [-5.24, -0.46, 35.26], [-5.58, -2.67, 35.02], [-6.32, -10.77, 35.1], [-1.74, -3.41, 34.92], [-2.46, -0.71, 33.51], [-4.85, -5.45, 33.36], [-2.56, -2.62, 33.37], [-4.39, -3.22, 33.16], [-1.32, -3.23, 31.87], [-6.51, -10.77, 31.73], [-5.35, -2.61, 31.62], [-5.48, -0.79, 31.33]], "relaxed_positions_A": [[-5.98, -0.9, 6.54], [-4.49, -2.64, 7.49], [-5.98, -4.47, 8.2], [-4.48, -1.78, 9.67], [-5.98, -5.42, 10.48], [-4.48, -3.65, 11.31], [-5.98, -0.93, 12.74], [-4.49, -2.71, 13.57], [-5.98, -4.5, 14.4], [-4.49, -1.79, 15.84], [-5.98, -5.43, 16.67], [-4.49, -3.64, 17.49], [-5.98, -0.93, 18.94], [-4.49, -2.71, 19.76], [-5.98, -4.5, 20.59], [-4.49, -1.79, 22.03], [-5.98, -5.43, 22.86], [-4.49, -3.64, 23.69], [-5.99, -0.95, 25.11], [-4.49, -2.73, 25.96], [-5.99, -4.53, 26.76], [-4.49, -1.73, 28.17], [-5.9, -5.39, 28.99], [-4.63, -3.52, 29.81], [-2.99, -0.9, 6.54], [-1.5, -2.64, 7.49], [-2.98, -4.47, 8.2], [-1.49, -1.78, 9.67], [-2.99, -5.42, 10.48], [-1.49, -3.65, 11.31], [-2.99, -0.93, 12.74], [-1.5, -2.71, 13.57], [-2.99, -4.5, 14.4], [-1.5, -1.79, 15.84], [-2.99, -5.43, 16.67], [-1.5, -3.64, 17.49], [-2.99, -0.93, 18.94], [-1.5, -2.71, 19.76], [-2.99, -4.5, 20.59], [-1.5, -1.79, 22.03], [-2.99, -5.43, 22.86], [-1.5, -3.64, 23.69], [-3.01, -0.94, 25.12], [-1.52, -2.73, 25.98], [-3.03, -4.53, 26.78], [-1.56, -1.63, 28.17], [-3.15, -5.37, 29.07], [-1.56, -3.69, 29.51], [-5.98, -6.33, 6.54], [-4.49, -8.07, 7.49], [-5.98, -9.9, 8.2], [-4.48, -7.21, 9.67], [-5.98, -10.85, 10.48], [-4.48, -9.08, 11.31], [-5.98, -6.35, 12.74], [-4.49, -8.14, 13.57], [-5.98, -9.93, 14.4], [-4.49, -7.22, 15.84], [-2.99, 0.0, 16.67], [-4.49, -9.07, 17.49], [-5.98, -6.35, 18.94], [-4.49, -8.14, 19.76], [-5.98, -9.93, 20.59], [-4.49, -7.22, 22.03], [-2.99, 0.0, 22.86], [-4.49, -9.07, 23.69], [-5.99, -6.38, 25.1], [-4.5, -8.16, 25.95], [-6.02, -9.91, 26.77], [-4.51, -7.21, 28.17], [-6.08, -10.72, 29.0], [-4.38, -9.06, 29.78], [-2.99, -6.33, 6.54], [-7.48, -8.07, 7.49], [-2.98, -9.9, 8.2], [-7.47, -7.21, 9.67], [-8.97, -10.85, 10.48], [-7.47, -9.08, 11.31], [-2.99, -6.35, 12.74], [-7.48, -8.14, 13.57], [-2.99, -9.93, 14.4], [-7.48, -7.22, 15.84], [0.0, 0.0, 16.67], [-7.48, -9.07, 17.49], [-2.99, -6.35, 18.94], [-7.48, -8.14, 19.76], [-2.99, -9.93, 20.59], [-7.48, -7.22, 22.03], [0.0, 0.0, 22.86], [-7.48, -9.07, 23.69], [-3.01, -6.37, 25.11], [-7.5, -8.12, 25.93], [-3.0, -9.95, 26.74], [-7.52, -7.13, 28.19], [-8.95, -10.86, 28.96], [-7.6, -8.94, 29.79], [-3.53, -5.92, 49.5], [-4.25, -7.87, 48.71], [-2.12, -5.26, 48.64], [-6.29, -8.82, 48.93], [-6.84, -6.07, 47.53], [-4.57, -5.38, 47.54], [-6.97, -7.99, 47.33], [-2.87, -8.58, 47.11], [-5.87, -8.55, 45.78], [-1.75, -5.33, 45.54], [-3.95, -8.04, 45.59], [-3.89, -6.12, 45.44], [-3.14, -8.82, 44.01], [-6.99, -8.06, 43.89], [-4.69, -5.31, 43.84], [-6.61, -5.85, 43.65], [-3.62, -5.85, 42.29], [-3.99, -8.07, 42.06], [-1.7, -5.31, 42.11], [-6.13, -8.83, 41.93], [-6.88, -6.11, 40.53], [-4.74, -5.35, 40.4], [-6.94, -8.03, 40.35], [-2.87, -8.56, 40.17], [-5.86, -8.57, 38.81], [-1.75, -5.35, 38.57], [-3.95, -8.03, 38.62], [-3.89, -6.11, 38.45], [-3.14, -8.82, 37.04], [-6.99, -8.06, 36.92], [-4.69, -5.31, 36.87], [-6.61, -5.85, 36.68], [-3.62, -5.85, 35.31], [-4.01, -8.07, 35.07], [-1.71, -5.3, 35.14], [-6.16, -8.82, 35.02], [-6.92, -6.1, 33.56], [-0.15, 0.01, 33.3], [-7.04, -8.01, 33.47], [-2.94, -8.6, 33.15], [-5.97, -8.53, 32.02], [-2.07, -5.41, 31.71], [-4.18, -8.04, 31.68], [-4.1, -6.2, 31.3], [-5.02, -0.5, 49.5], [-5.74, -2.45, 48.71], [-6.61, -10.68, 48.64], [-1.81, -3.39, 48.93], [-2.36, -0.64, 47.53], [-3.07, -10.8, 47.54], [-2.48, -2.56, 47.33], [-4.36, -3.15, 47.11], [-1.38, -3.12, 45.78], [-6.24, -10.76, 45.54], [-5.45, -2.61, 45.59], [-5.38, -0.69, 45.44], [-4.64, -3.4, 44.01], [-2.5, -2.64, 43.89], [-3.2, -10.74, 43.84], [-2.12, -0.42, 43.65], [-5.11, -0.42, 42.29], [-5.49, -2.64, 42.06], [-6.19, -10.74, 42.11], [-1.64, -3.4, 41.93], [-2.39, -0.68, 40.53], [-3.25, -10.78, 40.4], [-2.45, -2.6, 40.35], [-4.36, -3.14, 40.17], [-1.37, -3.14, 38.81], [-6.24, -10.78, 38.57], [-5.44, -2.6, 38.62], [-5.38, -0.68, 38.45], [-4.64, -3.4, 37.04], [-2.5, -2.64, 36.92], [-3.2, -10.74, 36.87], [-2.12, -0.42, 36.68], [-5.1, -0.43, 35.3], [-5.46, -2.64, 35.06], [-6.18, -10.74, 35.14], [-1.62, -3.39, 34.96], [-2.32, -0.69, 33.55], [-4.71, -5.41, 33.37], [-2.45, -2.6, 33.4], [-4.29, -3.17, 33.18], [-1.24, -3.2, 31.88], [-6.5, -10.7, 31.87], [-5.28, -2.6, 31.63], [-5.38, -0.77, 31.3]], "largest_force_eV_per_A": 0.077}, "notes_on_the_results": {"warnings": ["The joined cell has next to no gap in r²SCAN, so the offsets depend on how the states there are filled."]}, "run_times": ["structure search with the learned potential PET-MAD and D3 (184 atoms): 395 s on 16 vCPUs (AMD EPYC).", "r²SCAN+rVV10 potentials and edges of a bulk crystal in our DFT code, 2 runs (6 to 8 atoms): 5 to 9 s each on 16 vCPUs (AMD EPYC).", "HSE06 band edges of a bulk crystal in our DFT code, 2 runs (6 to 8 atoms): 8 to 9 s each on 16 vCPUs (AMD EPYC).", "r²SCAN+rVV10 relaxation of a slab in our DFT code, 3 runs (88 to 184 atoms): 66 to 2,464 s each on 16 vCPUs (AMD EPYC, Intel Xeon).", "r²SCAN+rVV10 single point of a slab in our DFT code, 3 runs (88 to 184 atoms): 44 to 594 s each on 16 vCPUs (AMD EPYC, Intel Xeon)."]}